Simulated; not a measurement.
{"series": "The cleavage of LiNbO3-type crystals on (1 1 -2 0)", "what_changes": "the crystal", "about": "These values are gathered from the members' own records, and the series may have further members that aren't given here. A pair of members is compared in the methods that have both. The methods disagree on it if two put it in opposite orders, each by more than any stated margin, and it's otherwise too close to tell if one is within that margin. Signs are counted likewise. A percentage is null where the mean size is within the margin. Agreement between methods doesn't show that they're right.", "quantities": [{"quantity": "the lowest relaxed work of separation, in J/m²", "methods_and_checks": ["The work of separation is the energy to part the crystal at a cut, per unit area, and so is the sum of the two new faces' energies. The rigid one moves the two sides apart with no atom relaxed, and the traction is its slope with the opening. r²SCAN relaxed a member in VASP 6.6.1 (a patched build), and any other functional is a single point on its structures, strained to its own lattice but for HSE06 and r²SCAN+rVV10. On the cases calculated so far, the main method missed its check against published measurements, most of them taken from abstracts or at second hand: Griffith's toughness was off by 31% (0.18 MPa√m) at the median of 37 measured planes of brittle crystals, and too low in 25, and the order was right in 92% of the pairs whose measurements differ by over 30%. The plane of lowest toughness was one that is seen to cleave most readily in 36 of 47 crystals."], "members": [{"member": "LiNbO3", "note": "No wider cell was searched. One of the structures that were tried didn't converge, or ran out of time, so a lower one may have been missed. ", "r2SCAN": 2.38, "PBEsol": 2.23, "r2SCAN+rVV10": 2.81, "HSE06": 2.06}, {"member": "LiTaO3", "note": "No wider cell was searched. The clean slab's relaxation reaches its held middle, whose bonds changed by up to 3.6% and whose forces reach 0.9 eV/Å. So a thicker slab may give a lower work. Atoms over 2 Å below the clean slab's faces moved by up to 1.1 Å, which in a metastable crystal may begin another phase. Part of the gain would then be the crystal's, and grow with the slab's thickness.", "r2SCAN": 2.87, "PBEsol": 2.58, "r2SCAN+rVV10": 3.3, "HSE06": 2.57}], "agreement": {"margin": 0.03, "all methods": {"on_each_member's_sign": {"agree": 2, "disagree": 0}, "on_each_pair's_order": {"agree": 1, "disagree": 0}}, "PBEsol against r2SCAN": {"on_each_member's_sign": {"agree": 2, "disagree": 0}, "on_each_pair's_order": {"agree": 1, "disagree": 0}, "mean_difference": -0.22, "mean_absolute_difference_as_percent_of_the_mean_size": 8.4, "mean_absolute_difference_in_changes_between_members_as_percent_of_their_mean_size": 28.6}, "r2SCAN+rVV10 against r2SCAN": {"on_each_member's_sign": {"agree": 2, "disagree": 0}, "on_each_pair's_order": {"agree": 1, "disagree": 0}, "mean_difference": 0.43, "mean_absolute_difference_as_percent_of_the_mean_size": 16.4, "mean_absolute_difference_in_changes_between_members_as_percent_of_their_mean_size": 0.0}, "HSE06 against r2SCAN": {"on_each_member's_sign": {"agree": 2, "disagree": 0}, "on_each_pair's_order": {"agree": 1, "disagree": 0}, "mean_difference": -0.31, "mean_absolute_difference_as_percent_of_the_mean_size": 11.8, "mean_absolute_difference_in_changes_between_members_as_percent_of_their_mean_size": 4.1}}}, {"quantity": "the rigid work of separation, in J/m²", "methods_and_checks": ["The work of separation is the energy to part the crystal at a cut, per unit area, and so is the sum of the two new faces' energies. The rigid one moves the two sides apart with no atom relaxed, and the traction is its slope with the opening. r²SCAN relaxed a member in VASP 6.6.1 (a patched build), and any other functional is a single point on its structures, strained to its own lattice but for HSE06 and r²SCAN+rVV10. On the cases calculated so far, the main method missed its check against published measurements, most of them taken from abstracts or at second hand: Griffith's toughness was off by 31% (0.18 MPa√m) at the median of 37 measured planes of brittle crystals, and too low in 25, and the order was right in 92% of the pairs whose measurements differ by over 30%. The plane of lowest toughness was one that is seen to cleave most readily in 36 of 47 crystals."], "members": [{"member": "LiNbO3", "note": "No wider cell was searched. One of the structures that were tried didn't converge, or ran out of time, so a lower one may have been missed. ", "r2SCAN": 4.06, "PBEsol": 3.8, "r2SCAN+rVV10": 4.46}, {"member": "LiTaO3", "note": "No wider cell was searched. The clean slab's relaxation reaches its held middle, whose bonds changed by up to 3.6% and whose forces reach 0.9 eV/Å. So a thicker slab may give a lower work. Atoms over 2 Å below the clean slab's faces moved by up to 1.1 Å, which in a metastable crystal may begin another phase. Part of the gain would then be the crystal's, and grow with the slab's thickness.", "r2SCAN": 5.1, "PBEsol": 4.77, "r2SCAN+rVV10": 5.51}], "agreement": {"margin": 0.03, "all methods": {"on_each_member's_sign": {"agree": 2, "disagree": 0}, "on_each_pair's_order": {"agree": 1, "disagree": 0}}, "PBEsol against r2SCAN": {"on_each_member's_sign": {"agree": 2, "disagree": 0}, "on_each_pair's_order": {"agree": 1, "disagree": 0}, "mean_difference": -0.295, "mean_absolute_difference_as_percent_of_the_mean_size": 6.4, "mean_absolute_difference_in_changes_between_members_as_percent_of_their_mean_size": 6.7}, "r2SCAN+rVV10 against r2SCAN": {"on_each_member's_sign": {"agree": 2, "disagree": 0}, "on_each_pair's_order": {"agree": 1, "disagree": 0}, "mean_difference": 0.405, "mean_absolute_difference_as_percent_of_the_mean_size": 8.8, "mean_absolute_difference_in_changes_between_members_as_percent_of_their_mean_size": 1.0}}}, {"quantity": "the peak of the rigid traction, in GPa", "methods_and_checks": ["The work of separation is the energy to part the crystal at a cut, per unit area, and so is the sum of the two new faces' energies. The rigid one moves the two sides apart with no atom relaxed, and the traction is its slope with the opening. r²SCAN relaxed a member in VASP 6.6.1 (a patched build), and any other functional is a single point on its structures, strained to its own lattice but for HSE06 and r²SCAN+rVV10. On the cases calculated so far, the main method missed its check against published measurements, most of them taken from abstracts or at second hand: Griffith's toughness was off by 31% (0.18 MPa√m) at the median of 37 measured planes of brittle crystals, and too low in 25, and the order was right in 92% of the pairs whose measurements differ by over 30%. The plane of lowest toughness was one that is seen to cleave most readily in 36 of 47 crystals."], "members": [{"member": "LiNbO3", "note": "No wider cell was searched. One of the structures that were tried didn't converge, or ran out of time, so a lower one may have been missed. ", "r2SCAN": 26.8, "PBEsol": 25.6, "r2SCAN+rVV10": 28.1}, {"member": "LiTaO3", "note": "No wider cell was searched. The clean slab's relaxation reaches its held middle, whose bonds changed by up to 3.6% and whose forces reach 0.9 eV/Å. So a thicker slab may give a lower work. Atoms over 2 Å below the clean slab's faces moved by up to 1.1 Å, which in a metastable crystal may begin another phase. Part of the gain would then be the crystal's, and grow with the slab's thickness.", "r2SCAN": 34.2, "PBEsol": 32.5, "r2SCAN+rVV10": 35.5}], "agreement": {"margin": 0.3, "all methods": {"on_each_member's_sign": {"agree": 2, "disagree": 0}, "on_each_pair's_order": {"agree": 1, "disagree": 0}}, "PBEsol against r2SCAN": {"on_each_member's_sign": {"agree": 2, "disagree": 0}, "on_each_pair's_order": {"agree": 1, "disagree": 0}, "mean_difference": -1.45, "mean_absolute_difference_as_percent_of_the_mean_size": 4.8, "mean_absolute_difference_in_changes_between_members_as_percent_of_their_mean_size": 6.8}, "r2SCAN+rVV10 against r2SCAN": {"on_each_member's_sign": {"agree": 2, "disagree": 0}, "on_each_pair's_order": {"agree": 1, "disagree": 0}, "mean_difference": 1.3, "mean_absolute_difference_as_percent_of_the_mean_size": 4.3, "mean_absolute_difference_in_changes_between_members_as_percent_of_their_mean_size": 0.0}}}, {"quantity": "Griffith's toughness at its least, in MPa√m", "methods_and_checks": ["The work of separation is the energy to part the crystal at a cut, per unit area, and so is the sum of the two new faces' energies. The rigid one moves the two sides apart with no atom relaxed, and the traction is its slope with the opening. r²SCAN relaxed a member in VASP 6.6.1 (a patched build), and any other functional is a single point on its structures, strained to its own lattice but for HSE06 and r²SCAN+rVV10. On the cases calculated so far, the main method missed its check against published measurements, most of them taken from abstracts or at second hand: Griffith's toughness was off by 31% (0.18 MPa√m) at the median of 37 measured planes of brittle crystals, and too low in 25, and the order was right in 92% of the pairs whose measurements differ by over 30%. The plane of lowest toughness was one that is seen to cleave most readily in 36 of 47 crystals."], "members": [{"member": "LiNbO3", "note": "No wider cell was searched. One of the structures that were tried didn't converge, or ran out of time, so a lower one may have been missed. ", "r2SCAN": 0.64}, {"member": "LiTaO3", "note": "No wider cell was searched. The clean slab's relaxation reaches its held middle, whose bonds changed by up to 3.6% and whose forces reach 0.9 eV/Å. So a thicker slab may give a lower work. Atoms over 2 Å below the clean slab's faces moved by up to 1.1 Å, which in a metastable crystal may begin another phase. Part of the gain would then be the crystal's, and grow with the slab's thickness.", "r2SCAN": 0.81}]}]}